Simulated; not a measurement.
{"film": "amorphous In–Ga–Zn oxide (In:Ga:Zn = 1:3:2)", "defect": "an added O₂ molecule", "series": "O₂ molecules in amorphous In–Ga–Zn oxide (In:Ga:Zn = 1:3:2), from site to site", "method": "Plane-wave PAW DFT in our DFT code, at the one k-point (¼, ¼, ¼) and at the film's own fixed lattice. r²SCAN found the structures, with the middle of a smooth cutoff at 330 eV in the searches and then at 540 eV. HSE06, DD-PBE0 and HISS are single points at those structures, at 510 eV. DD-PBE0 has 1/ε∞ = 0.294 of exact exchange, by the film's calculated ε∞, and HISS is a double range-separated hybrid. An even number of electrons was relaxed without spin, and then tested for a lower magnetic state in r²SCAN, but not in the hybrids. \"HSE06, relaxed\" is no single point, but has each structure converged again in HSE06. At each charge DFT relaxed starting structures about the site. Where a first round of those gave a form of the wanted sort, with an even number of electrons, a learned potential proposed more. The lowest form of that sort was taken, which needn't be the lowest in the cell. Where hops were searched, it then settled, step by step, into any lower minimum that it reaches with its charge kept, either over less than 0.2 eV or, if that minimum is no hop away, by a way no higher than its lowest hop. The film wasn't annealed about it. The two added O stay bonded: as a molecule at 0, a superoxide at −1 and a peroxide at −2. Unlike other even forms, the molecule was relaxed with spin, as a triplet, and has to keep at least 1.4 of its spin of 2 on its own atoms. Two separate added O may lie lower, and so may the charge −4, as two oxide ions. The first starts lay within about 3.5 Å of the chosen O, and were followed wherever they relaxed to. No dispersion correction was added, which would lower a molecule's energy in the film. Its turning and rattling are treated as harmonic vibrations, which is crude in a wide void. A hop moves the defect by over 1.5 Å, or changes which anions are bonded to each other. It keeps its charge all the way, and in r²SCAN has a barrier back of at least 0.15 eV. Ways on which the charge leaves for a band weren't aimed at, and don't count. A hop may only cross the void that it's in, and leaving that can take several times as much, so the lowest doesn't show how mobile it is. It starts beside its cell's widest void, so the barriers to leaving that are probably higher than those between narrower places. Only the triplet's moves to other voids were aimed at, and at most sites only to those in which the molecule has at least 1.6 of its spin. That shuts out narrow voids, and any where it shares its spin with the film's O. A way counts if it keeps 1.4 at every minimum, though it may have less at a saddle. Splitting, or bonding to the film's O as a singlet, may be easier. A hop's barrier is r²SCAN's highest saddle over the start, with no zero-point energy or correction for images. Where it has several, those within 0.1 eV of that one were tested too, and some lower ones, as where its prefactor is large. Its rate adds the waiting time over any of them that lengthens the wait by a quarter or more in some method. An untested one may still be the slowest. A rate is along that one way, and counts no time in any minimum but the start. A hop's end may fall further. A single hop may be undone, so these aren't the activation energies of diffusion. Climbing-image nudged elastic bands (NEBs) ran towards the likeliest neighbouring minima. A saddle was sought at each hump, and any that converged was relaxed down both sides, until saddles, or NEBs with no hump, joined the two ends, or a few rounds had run. The lowest hops found are given, with each sort of end in turn. Rates are from harmonic transition-state theory with quantum modes and no thermal expansion, times Skodje and Truhlar's tunnelling factor for a parabolic barrier. A prefactor is one saddle's rate divided by exp(−barrier/kT), so it includes the zero-point energy, which the barrier leaves out. Every method's rate has r²SCAN's prefactor, in which any other mode within 15 cm⁻¹ of zero counts as 15. The modes are the whole cell's, at the lower cutoff. Structures and charges are r²SCAN's. A way that was still unjoined after a few rounds of NEBs was dropped, unless those put it under every joined hop, in which case more were run. In, Ga and Zn count as bonded to O, F or N within 2.65, 2.35 and 2.5 Å, and to Cl within 0.35 more. Two anions are bonded within 2.1 Å, or 2.3 with Cl. A metal's count of O leaves out an added O₂. Its bond to O is broken or made if it passes that length by 0.15 Å on both sides.", "film's_making": "The film is modelled by 8 cubic, periodic and stoichiometric cells of 168 atoms, with no surface and no hydrogen of their own. A learned potential cooled each from a melt, at 10 K/ps from 1,900 to 700 K, at no pressure. r²SCAN relaxed the cells to zero pressure, though a cube keeps a shear stress of about 1 GPa, and aged them: it put a vacancy (neutral, and +2) or a proton at each O, or a hydride beside each metal atom, relaxed, undid that and relaxed again, and kept any form that was over 0.04 eV lower with no O–O or metal–metal bond. A wider search can still find lower ones. A sputtered or ALD film isn't made so, and its structure may differ.", "known_errors": "At 14 sites of seven such defects in two compositions, r²SCAN's search was repeated with about twice the starts and paths. Two, of F and Cl in an O's place, found lower starts and hadn't ended. Of the others' 14 lowest barriers, eight stayed within 0.05 eV, and six fell, by 3 to 23%, so a lower hop is often missed. Converged again in cells four times as large, in r²SCAN at the lower cutoff, 13 barriers moved by 0.06 eV (root mean square; 4% of their mean), and one of them by about 20%. Another, which moves 26 atoms, didn't converge there. At the same structures, 94 r²SCAN barriers, none of them O₂'s, differed in VASP by 0.05 eV (root mean square; 4% of their mean), and the oxide ion's by 9%. Against the RPA at the same structures, 131 barriers of F, Cl, N₂ and the oxide ion differed by 8% in r²SCAN, 4% in HSE06, 5% in DD-PBE0 and 14% in HISS (root mean squares, over their mean of 1.3 eV). These defects' prefactors weren't tested, and nor was the harmonic approximation.", "lab_check": "We know of no measured barrier or rate that is surely this defect's, so these values are unchecked.", "cell": {"atoms": "In12 Ga36 Zn24 O96", "side_Å": 12.89, "film's_density_g/cm³": 5.48}, "site": "cell 5, site 132, an O that was chosen beside its cell's widest void", "charges": [{"charge": "0", "start": {"it_is": "a triplet O₂ molecule", "bonds": ["O–O at 1.204 Å"], "its_anions": [{"atom": "O", "its_metals_(and_how_many_O_each_has)": "none", "Bader_charge_e": -0.08, "spin": 0.91}, {"atom": "O", "its_metals_(and_how_many_O_each_has)": "none", "Bader_charge_e": 0.0, "spin": 0.97}]}, "other_charges'_lowest_forms,_with_electrons_at_the_conduction_edge": {"−1": {"away_Å": 5.9, "over_this_start,_with_that_move_but_no_barrier_eV": {"r²SCAN": -0.12, "HSE06": -0.43, "DD-PBE0": -0.97, "HISS": -1.07, "HSE06, relaxed": -0.48}}, "−2": {"away_Å": 5.8, "over_this_start,_with_that_move_but_no_barrier_eV": {"r²SCAN": -0.49, "HSE06": -0.91, "DD-PBE0": -1.92, "HISS": -1.93, "HSE06, relaxed": -0.98}}}, "search": "24 relaxations at neighbouring places, 4 NEBs and 4 saddles, some of which may be the same", "hops": "None is given.", "barriers_of_the_other_hops_that_were_found,_in_r²SCAN_at_the_lower_cutoff_eV": [2.74], "notes": ["It also shifts to and from a neighbouring place, over less than 0.2 eV and with too low a barrier back to count as a hop.", "In r²SCAN, HSE06, DD-PBE0, HISS and relaxed HSE06, another charge's lowest form lies under this one, so it may sooner change its charge in a film that has free electrons. Doing so in place may take more."]}], "note_on_the_runs": "A run of rough relaxations has up to four, with the time of all and the steps of the longest.", "run_times": ["rough r²SCAN relaxations of a search, in our DFT code, 6 runs (170 atoms): 688 to 1,607 s each on 8 vCPUs (AMD EPYC, AMD EPYC 9755, Intel Xeon).", "rough r²SCAN bands, with their saddles and descents, in our DFT code, 4 runs (170 atoms): 458 to 6,898 s each on 8 vCPUs (AMD EPYC, Intel Xeon).", "r²SCAN relaxation and single point, in our DFT code (170 atoms): 764 s on 16 vCPUs (Intel Xeon).", "single points in HSE06, DD-PBE0, HISS, with the search for lower states, in our DFT code (170 atoms): 198 s on one H100.", "HSE06 relaxation and single point, in our DFT code (170 atoms): 64 s on one H100.", "the whole cell's rough r²SCAN force constants, by finite differences, in our DFT code, 2 runs (170 atoms): 321 to 342 s each on one H100."]}